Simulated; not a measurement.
{"property": "nucleation of a metal on a surface: a small cluster, flat against heaped", "metal": "Rh", "atoms": 4, "substrate": "hydroxylated monoclinic HfO₂(-111), with 2.3 terminal OH and 2.3 bridging OH per nm²", "series": ["Rh clusters on hydroxylated monoclinic HfO₂(-111), with 2.3 terminal OH and 2.3 bridging OH per nm², by the number of atoms", "Clusters of 4 atoms on hydroxylated monoclinic HfO₂(-111), with 2.3 terminal OH and 2.3 bridging OH per nm², by the metal", "Clusters of 4 Rh atoms, by the substrate"], "slab": "The slab was cut from the bulk crystal, with 3 trilayers, of which the lowest is held. Water was split on it, at places that were sought with the learned potential PET-MAD and ranked in r²SCAN+rVV10. Its back has the same ending, which is held too. Its cell has 126 atoms. A terminal OH can lean over to bridge two Hf at almost no change of energy, so an adsorbate can move it. On the like face of ZrO₂ every OH is bridging.", "method": "Plane-wave PAW DFT, with a dipole correction, a 2×2 k-mesh and 0.03 eV of Gaussian smearing, from which the energies are extrapolated to none. r²SCAN+rVV10 (cutoff 570 eV) chose the structures. PBEsol (510 eV) and rev-vdW-DF2 (510 eV) relaxed those again wherever they give a value, with no wider search. All are on r²SCAN+rVV10's lattice. HSE06+D3(BJ) (510 eV) gives single points on r²SCAN+rVV10's structures. In the DFT code each final energy had a search for lower electronic states with collinear spins, which doesn't try every magnetic order. There is no spin–orbit, zero-point or thermal term, and no vibrations were calculated. The free atom is in each method's lowest state, which needn't be the real atom's.", "search": "The learned potentials PET-MAD-S v1.6.0 and PET-OMat-S v1.0.0 (with D3) and a third one relaxed 562 random, grown and altered starts, some of them as deep as the lone adatom, and any that split or came within 4.3 Å of its periodic image was dropped. r²SCAN+rVV10 at 450 eV on a 1×1 k-mesh shifted off Γ began to relax 32 of their low structures, and went on with 13, of which 5 had the full settings. A potential also chose some of the relaxations' steps, but every structure here ends on DFT's own forces (at most 0.06 eV/Å, or 0.08 in the other relaxed methods). The lone adatom was relaxed from a structure that another search had found.", "definitions": "A cluster is heaped if an atom sits on top of others, or stands over 1.2 Å above one and clearly further from the slab, so an upright one counts. Any other is called flat, and can be tilted, puckered or even three-dimensional. Either may be a saddle. One under which a bond of the slab has parted counts apart, as reacted. Reactions, alloying and defects weren't searched for. But for their difference, the energies are of the lower of flat and heaped, and a positive binding is a gain.", "known_errors": "This method missed our own marks against measurements. In r²SCAN+rVV10, dimers' binding on metals had a median error of 47% (0.09 eV; always guessing the measured median gives 34%), too strong in 6 of 14, with the right sign in 10 of 11 changes over 0.1 eV. Lone atoms' binding, nearly all on metals, had a median error of 26% (0.53 eV; always guessing the measured median gives 15%), too strong in 21 of 26, with the right sign in 48 of 62 changes over 0.1 eV. Whether the flat cluster of six is the lower gave the observed wetting in 50 of 59 pairs, and wrongly said 'wets' in 9 and 'does not wet' in 0, while guessing that metals alone are wetted gets 50. No nitride, silica or passivated face was among these. A search of twice the effort from another seed, on 25 random pairs of this sort, ended over 0.1 eV lower for 8 of 129 structures and as much higher for 1 (by at most 1.2 eV, or 11% of that one's binding against free atoms). It found 6 forms that the first hadn't, and missed 3. With a denser mesh (and a metal one layer thicker) or a wider sheet, the binding per atom of 12 clusters of four against free atoms moved by at most 0.09 eV (2%). Heaped less flat moved by at most 0.11 eV (10% of its mean size), but for one case whose new search missed the lowest heap, by 2.0 eV.", "doubts": ["Some of these results are doubtful; see the notes after them."], "note": "Its flat form's atoms differ in height by 1.1 Å, so that form isn't a level layer.", "energies_eV": {"heaped less flat, for the whole cluster (positive if flat is lower)": {"r²SCAN+rVV10": -0.69, "PBEsol": -1.03, "rev-vdW-DF2": -0.96}, "binding per atom, against lone adatoms": {"r²SCAN+rVV10": 0.65, "PBEsol": 0.84, "rev-vdW-DF2": 0.78, "HSE06+D3(BJ)": 0.42}, "binding of the last atom, against a lone adatom": {"r²SCAN+rVV10": 1.4, "PBEsol": 2.34, "rev-vdW-DF2": 2.03}, "energy per atom over the bulk metal": {"r²SCAN+rVV10": 2.29, "PBEsol": 2.4, "rev-vdW-DF2": 2.28}, "binding per atom, against free atoms": {"r²SCAN+rVV10": 3.5, "PBEsol": 4.28, "rev-vdW-DF2": 3.83, "HSE06+D3(BJ)": 2.96}, "binding against two clusters, of 2 and 2 atoms": {"r²SCAN+rVV10": 1.74, "PBEsol": 2.34, "rev-vdW-DF2": 2.28, "HSE06+D3(BJ)": 1.36}}, "agreement_on_the_sign": {"heaped less flat, for the whole cluster (positive if flat is lower)": "all 3 methods agree", "binding per atom, against lone adatoms": "all 4 methods agree"}, "changes_of_form": ["In HSE06+D3(BJ) the flat cluster gave no value."], "reacted_over_the_lowest_intact_in_r²SCAN+rVV10_eV": -0.24, "structures_in_r²SCAN+rVV10": {"surface_cell_ang": [[11.87, 0.0], [-4.94, 11.03]], "flat": {"shape": "planar", "raised_atoms": 0, "distances_between_neighbours_ang": [2.43, 2.43, 2.53, 2.54, 2.59], "each_atom's_nearest_in_the_slab_ang": ["O 1.96", "O 2.10, O 2.33", "Hf 2.74, H 3.00, O 3.11", "O 2.17, O 2.43, H 2.44"], "heights_over_the_clean_slab's_highest_atom_but_H_ang": [0.62, 0.49, 1.27, 0.2], "largest_move_of_a_slab_atom_but_H_ang": 0.41, "bader_charge_e": 0.12, "atoms'_Hirshfeld_moments_muB": [0.0, 1.3, 0.6, 0.1], "moment_of_the_cell_muB": 2.0, "highest_filled_and_lowest_empty_level_on_the_mesh_from_the_vacuum_eV": [-4.22, -3.59], "binding_within_the_cluster_lifted_off_and_frozen_eV": 8.41, "binding_of_that_frozen_cluster_to_the_slab_eV": 4.91, "distance_to_its_periodic_image_ang": 8.4, "atoms_from_its_middle_ang": ["Rh -0.64 1.14 -0.03", "Rh 1.94 0.92 -0.15", "Rh 0.43 -0.95 0.63", "Rh -1.74 -1.11 -0.45"], "nearest_slab_atoms_ang": ["O -0.21 0.82 -1.91", "O 4.00 0.74 -0.53", "O -2.29 -3.21 -0.55", "O 2.17 0.42 -2.42", "O -3.25 -0.86 -2.33", "H -1.46 -3.52 -0.17", "H -2.57 2.58 -0.91", "Hf -2.06 -2.69 -2.61", "H 3.09 -1.47 -0.65", "Hf 0.80 -1.21 -2.08", "O -3.07 1.78 -1.25", "H 4.74 0.77 0.07", "H -0.90 3.97 -0.13", "Hf 1.09 2.35 -2.51", "Hf -2.03 0.69 -2.88", "O -1.70 3.96 -0.66", "O 2.64 -2.09 -1.24", "O -0.88 -1.09 -3.48", "O -0.01 -3.20 -2.06", "O 3.10 2.83 -2.44", "Hf 4.17 0.97 -2.61"]}, "heaped": {"shape": "three-dimensional", "raised_atoms": 1, "distances_between_neighbours_ang": [2.35, 2.44, 2.47, 2.48, 2.51, 2.66], "each_atom's_nearest_in_the_slab_ang": ["O 2.14, O 2.17, H 2.43", "O 2.08", "O 2.15, O 2.37", "H 3.32"], "heights_over_the_clean_slab's_highest_atom_but_H_ang": [0.45, 0.79, 0.08, 2.31], "largest_move_of_a_slab_atom_but_H_ang": 0.54, "bader_charge_e": 0.1, "atoms'_Hirshfeld_moments_muB": [-0.2, 1.1, 0.4, 0.6], "moment_of_the_cell_muB": 2.0, "highest_filled_and_lowest_empty_level_on_the_mesh_from_the_vacuum_eV": [-4.41, -3.52], "binding_within_the_cluster_lifted_off_and_frozen_eV": 9.21, "binding_of_that_frozen_cluster_to_the_slab_eV": 4.8, "distance_to_its_periodic_image_ang": 9.5, "atoms_from_its_middle_ang": ["Rh 0.48 -1.36 -0.46", "Rh 1.15 1.03 -0.12", "Rh -1.31 0.32 -0.83", "Rh -0.31 0.01 1.41"], "nearest_slab_atoms_ang": ["O 1.06 1.78 -2.06", "O -0.93 -2.93 -0.82", "O -2.06 0.03 -2.82", "O 1.20 -2.32 -2.26", "O -1.92 2.51 -1.46", "H -1.62 -2.56 -0.25", "Hf -0.73 1.62 -3.17", "Hf -0.91 -1.84 -2.78", "Hf 2.09 -0.30 -2.48", "H -1.37 3.24 -1.05", "O 0.34 -0.21 -3.69"]}, "reacted": {"shape": "three-dimensional", "distances_between_neighbours_ang": [2.41, 2.42, 2.43, 2.43, 2.5, 2.5], "each_atom's_nearest_in_the_slab_ang": ["O 2.18, H 2.50", "O 2.12, O 2.17", "O 2.17, O 2.18", "H 3.93"], "heights_over_the_clean_slab's_highest_atom_but_H_ang": [0.98, 0.68, 0.51, 2.64], "slab_bonds_parted": {"Hf–O": 1}, "largest_move_of_a_slab_atom_but_H_ang": 3.67, "bader_charge_e": 0.1, "atoms'_Hirshfeld_moments_muB": [0.0, -0.1, 0.0, 0.1], "moment_of_the_cell_muB": 0.0, "highest_filled_and_lowest_empty_level_on_the_mesh_from_the_vacuum_eV": [-3.8, -3.04], "distance_to_its_periodic_image_ang": 9.8, "atoms_from_its_middle_ang": ["Rh 1.47 -0.18 -0.23", "Rh -0.71 -1.22 -0.52", "Rh -0.51 1.27 -0.69", "Rh -0.25 0.13 1.44"], "nearest_slab_atoms_ang": ["O -1.19 -1.82 -2.49", "O -2.13 2.63 -1.13", "O -0.60 -3.38 -0.66", "O -0.27 1.96 -2.74", "O 3.34 -0.61 -1.26", "H 1.86 2.05 -1.27", "H 3.98 -1.06 -0.70", "Hf 0.15 -0.17 -2.90", "H -2.82 2.81 -0.48", "H -0.29 -3.91 0.08", "H -3.39 -0.31 -1.24", "Hf -2.37 2.28 -3.17", "O 1.31 -2.04 -2.95", "O 2.09 0.41 -3.38", "Hf -0.05 -3.60 -2.68", "O 2.22 2.78 -1.85"]}}, "states_in_HSE06+D3(BJ)": {"heaped": {"moment_of_the_cell_muB": 2.0, "highest_filled_and_lowest_empty_level_on_the_mesh_from_the_vacuum_eV": [-4.96, -3.0]}, "clean slab": {"band_edges_from_the_vacuum_on_a_2x2_mesh_through_Gamma_eV": [-7.74, -1.76]}}, "lone_adatom": {"binding_against_the_free_atom_eV": {"r²SCAN+rVV10": 2.85, "PBEsol": 3.44, "rev-vdW-DF2": 3.05, "HSE06+D3(BJ)": 2.54}, "in_r²SCAN+rVV10": {"each_atom's_nearest_in_the_slab_ang": ["O 2.04, O 2.05"], "heights_over_the_clean_slab's_highest_atom_but_H_ang": [0.15], "largest_move_of_a_slab_atom_but_H_ang": 1.06, "bader_charge_e": 0.09, "atoms'_Hirshfeld_moments_muB": [0.9], "moment_of_the_cell_muB": 1.0, "highest_filled_and_lowest_empty_level_on_the_mesh_from_the_vacuum_eV": [-4.7, -3.42]}}, "free_atom's_unpaired_electrons": {"r²SCAN+rVV10": 3.0, "PBEsol": 3.0, "rev-vdW-DF2": 3.0, "HSE06+D3(BJ)": 3.0}, "bulk_metal_cohesive_energy_eV": {"r²SCAN+rVV10": 5.79, "PBEsol": 6.67, "rev-vdW-DF2": 6.11}, "clean_slab_in_r²SCAN+rVV10": {"band_edges_from_the_vacuum_on_a_2x2_mesh_through_Gamma_eV": [-7.01, -2.15]}, "other_runs": "Those of the lone adatom, the clean slab and the other references are in this pair's record of two atoms, and each smaller cluster's in its own.", "notes_on_the_results": {"doubts": ["Under the lone adatom, a slab atom over 4.5 Å away moved by 1.8 Å, so its energy may include a change of the surface itself.", "The lone adatom is only metastable. A separate search found one that stretches or opens a bond of the surface, and is more strongly bound by 0.12 eV in PBEsol (3% of its binding), 0.11 eV in rev-vdW-DF2 (3% of its binding) and 0.18 eV in r²SCAN+rVV10 (6% of its binding).", "With 2, 3 and 4 Rh a reacted structure lies lower in r²SCAN+rVV10, so the intact ones that the energies use are only metastable."]}, "run_times": ["relaxations with a learned potential, and not DFT, 5 runs (130 atoms): 2 to 26 s each on one shared H100.", "search for a cluster's structures on the learned potential PET-MAD-S v1.6.0 (130 atoms): 795 s on 8 vCPUs (Intel Xeon).", "search for a cluster's structures on the learned potential PET-OMat-S v1.0.0 (130 atoms): 905 s on 8 vCPUs (Intel Xeon).", "r²SCAN+rVV10 points of a first look at a cluster, in the DFT code, 10 runs (130 atoms): 386 to 1,470 s each on 8 vCPUs (AMD EPYC, Intel Xeon).", "r²SCAN+rVV10 points of a first look at a cluster (first steps chosen on PET-OMat-S v1.0.0, corrected to them), in the DFT code, 7 runs (130 atoms): 600 to 789 s each on 8 vCPUs (AMD EPYC, Intel Xeon).", "r²SCAN+rVV10 points of a first look at a cluster (first steps chosen on PET-MAD-S v1.6.0, corrected to them), in the DFT code, 5 runs (130 atoms): 461 to 1,204 s each on 8 vCPUs (AMD EPYC, Intel Xeon).", "r²SCAN+rVV10 points that relax a cluster (first steps chosen on PET-OMat-S v1.0.0, corrected to them), in the DFT code, 2 runs (130 atoms): 480 to 522 s each on 8 vCPUs (AMD EPYC).", "r²SCAN+rVV10 points that relax a cluster, in the DFT code, 5 runs (130 atoms): 396 to 1,105 s each on 8 vCPUs (AMD EPYC, Intel Xeon).", "r²SCAN+rVV10 points that relax a cluster (first steps chosen on PET-MAD-S v1.6.0, corrected to them), in the DFT code, 2 runs (130 atoms): 326 to 353 s each on 8 vCPUs (AMD EPYC).", "r²SCAN+rVV10 points that relax a cluster, with the search for lower states, in the DFT code, 3 runs (130 atoms): 1,131 to 3,712 s each on 16 vCPUs (AMD EPYC).", "r²SCAN+rVV10 points that relax a cluster, with the search for lower states (first steps chosen on PET-OMat-S v1.0.0, corrected to them), in the DFT code (130 atoms): 2,746 s on 16 vCPUs (Intel Xeon).", "r²SCAN+rVV10 points that relax a cluster, with the search for lower states (first steps chosen on PET-MAD-S v1.6.0, corrected to them), in the DFT code (130 atoms): 7,371 s on 16 vCPUs (Intel Xeon).", "search for a cluster's structures at the lone adatom's depth, on the learned potential PET-MAD-S v1.6.0 (130 atoms): 274 s on 16 vCPUs (AMD EPYC).", "search for a cluster's structures at the lone adatom's depth, on the learned potential PET-OMat-S v1.0.0 (130 atoms): 193 s on 16 vCPUs (Intel Xeon).", "r²SCAN+rVV10 points of a first look at a cluster (first steps chosen on PET-MAD-S v1.6.0, corrected to them), in the DFT code, 5 runs (130 atoms): 29 to 41 s each on one H100.", "r²SCAN+rVV10 points of a first look at a cluster (first steps chosen on PET-OMat-S v1.0.0, corrected to them), in the DFT code, 5 runs (130 atoms): 28 to 36 s each on one H100.", "r²SCAN+rVV10 points that relax a cluster (first steps chosen on PET-OMat-S v1.0.0, corrected to them), in the DFT code, 2 runs (130 atoms): 28 to 35 s each on one H100.", "r²SCAN+rVV10 points that relax a cluster (first steps chosen on PET-MAD-S v1.6.0, corrected to them), in the DFT code, 2 runs (130 atoms): 38 s each on one H100.", "PBEsol points that relax a cluster, with the search for lower states, in the DFT code, 2 runs (130 atoms): 2,715 to 2,933 s each on 16 vCPUs (Intel Xeon).", "rev-vdW-DF2 points that relax a cluster, with the search for lower states, in the DFT code, 2 runs (130 atoms): 2,182 to 2,373 s each on 16 vCPUs (Intel Xeon).", "HSE06+D3(BJ) single point, with no result as it ran out of memory, 2 runs: 4,673 to 9,687 s each on 32 vCPUs (AMD EPYC).", "HSE06+D3(BJ) single point, with no result as it ran out of memory: 19,789 s on 60 vCPUs (Intel Xeon).", "r²SCAN+rVV10 single points of a cluster lifted off its slab, with the search for lower states, in the DFT code, 2 runs (4 atoms): 345 to 467 s each on 8 vCPUs (AMD EPYC).", "HSE06+D3(BJ) single point of a cluster on its slab, with the search for lower states, in the DFT code (130 atoms): 13,136 s on 60 vCPUs (Intel Xeon)."]}